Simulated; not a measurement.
{"material": "amorphous As₂₆Ge₁₅Te₅₉", "family": "chalcogenide glasses", "design": {"Ge": 15, "As": 26, "Sb": 0, "Si": 0, "Ga": 0, "chalcogens": {"Te": 100}}, "nominal_atomic_percent": {"As": 26, "Ge": 15, "Te": 59.0}, "method": "One small cell of this glass, which a learned potential quenched from the melt. r²SCAN-D3 in the DFT code relaxed the atoms without spin, in a cell whose volume the potential had set, and HSE06 was run on the result. A gap lies between a cell's highest filled and lowest empty levels at Γ. The gap without tail states leaves about four orbitals per hundred atoms out of each band. The formation energy is from the elements' crystals, with no correction. The quench is many orders of magnitude faster than any real melt's, and the glass has no hydrogen or pores, so a deposited film may be denser or lighter. This composition may crystallise or unmix when it is really melted. In tests r²SCAN-D3 lowered the potential's resting cells by 20 to 75 meV/atom, so the potential's structures are approximate.", "check_against_measurements": "None of these values has been checked against measurements.", "atoms_in_the_cell": {"As": 20, "Ge": 12, "Te": 46}, "shows_crystalline_order": false, "formation_energy_ev_per_atom": 0.073, "r2scan_gap_ev": 0.473, "r2scan_gap_without_tail_states_ev": 0.971, "hse06_gap_ev": 0.75, "hse06_gap_without_tail_states_ev": 1.321, "relaxation": {"converged": true, "steps": 9, "energy_change_ev": -1.419, "largest_force_left_ev_per_angstrom": 0.059}, "structure_from_the_learned_potential": {"cubic_cell_side_angstrom": 13.77, "positions_angstrom": {"As": [[3.986, 2.634, 4.538], [12.375, 10.474, 6.566], [2.296, 9.654, 3.626], [8.202, 8.312, 6.321], [2.858, 9.589, 12.129], [6.15, 6.609, 3.389], [8.794, 3.43, 0.615], [5.399, 11.264, 6.941], [10.845, 3.876, 2.047], [7.553, 2.277, 2.489], [7.619, 11.195, 8.135], [1.789, 3.383, 0.563], [4.606, 8.669, 13.653], [9.115, 10.633, 6.251], [1.019, 9.861, 6.448], [10.053, 3.724, 7.955], [5.87, 1.034, 11.387], [7.663, 8.772, 8.721], [5.685, 10.961, 0.041], [3.764, 2.965, 8.708]], "Ge": [[1.895, 9.817, 8.756], [0.965, 9.566, 13.729], [4.056, 4.442, 10.727], [0.424, 11.279, 3.332], [0.495, 13.37, 4.78], [6.745, 4.088, 5.981], [6.251, 10.11, 3.624], [9.337, 13.366, 0.797], [12.359, 1.877, 1.987], [0.29, 7.531, 6.931], [5.155, 3.012, 2.353], [0.396, 13.338, 8.291]], "Te": [[3.379, 1.04, 10.458], [12.322, 5.15, 0.32], [4.292, 5.001, 5.669], [1.574, 7.874, 1.824], [10.045, 8.78, 9.872], [4.332, 10.655, 9.239], [11.394, 4.516, 10.121], [1.277, 3.567, 8.058], [10.299, 11.995, 9.668], [3.741, 1.594, 0.676], [11.913, 13.23, 11.59], [3.608, 12.04, 12.655], [12.039, 9.956, 4.003], [0.5, 2.036, 3.766], [7.973, 11.933, 4.301], [0.226, 11.909, 0.821], [11.946, 5.588, 4.73], [4.765, 6.852, 9.926], [9.758, 1.495, 12.817], [13.632, 1.783, 9.62], [6.84, 0.874, 8.913], [9.485, 10.898, 13.734], [9.472, 6.234, 11.094], [7.478, 8.468, 2.027], [12.162, 13.207, 6.473], [4.096, 11.388, 2.8], [0.948, 5.802, 5.094], [8.261, 5.172, 4.118], [9.581, 1.205, 8.883], [7.483, 11.333, 11.872], [7.696, 4.846, 8.296], [13.646, 1.737, 13.462], [6.812, 13.732, 1.434], [0.333, 11.401, 10.111], [4.985, 5.387, 1.378], [11.427, 7.196, 6.972], [1.315, 7.313, 9.329], [6.196, 3.571, 11.974], [6.171, 1.558, 5.588], [12.698, 8.72, 12.337], [6.385, 7.52, 12.063], [1.904, 4.891, 12.126], [2.395, 13.393, 6.592], [11.292, 7.696, 0.718], [5.536, 8.806, 5.857], [10.93, 13.64, 2.838]]}}, "structure_relaxed_by_dft": {"cubic_cell_side_angstrom": 13.77, "positions_angstrom": {"As": [[3.912, 2.908, 4.408], [12.221, 10.208, 6.559], [2.299, 9.54, 3.598], [8.472, 8.329, 6.338], [3.019, 9.738, 12.067], [6.203, 6.689, 3.444], [8.799, 3.552, 0.785], [5.471, 11.151, 6.957], [10.94, 3.934, 2.076], [7.618, 2.308, 2.662], [7.601, 11.222, 8.231], [1.822, 3.429, 0.927], [4.75, 8.871, 13.67], [9.112, 10.695, 6.345], [0.912, 9.686, 6.316], [9.792, 3.846, 7.745], [6.072, 1.154, 11.538], [7.829, 8.775, 8.742], [5.869, 11.137, 13.733], [3.895, 3.097, 8.963]], "Ge": [[1.834, 9.629, 8.618], [1.039, 9.411, 13.572], [4.074, 4.51, 10.977], [0.417, 11.151, 3.232], [0.427, 13.201, 4.784], [6.622, 4.17, 6.145], [6.349, 10.188, 3.658], [9.319, 13.496, 0.653], [12.331, 1.877, 2.069], [0.159, 7.37, 6.77], [5.281, 3.188, 2.371], [0.476, 13.21, 8.378]], "Te": [[3.626, 0.94, 10.47], [12.346, 4.989, 0.152], [4.247, 5.215, 5.644], [1.615, 7.825, 1.756], [10.131, 8.852, 10.049], [4.306, 10.402, 9.164], [11.118, 4.323, 10.04], [1.461, 3.428, 8.091], [10.481, 11.944, 9.409], [3.776, 1.678, 0.85], [11.866, 13.37, 11.276], [3.596, 12.148, 12.867], [12.06, 9.804, 3.972], [0.293, 1.939, 4.014], [8.073, 12.023, 4.32], [13.723, 11.622, 0.705], [11.377, 5.69, 4.594], [4.595, 6.949, 10.095], [9.678, 1.742, 12.804], [13.553, 1.667, 9.628], [6.702, 1.036, 8.962], [9.596, 11.106, 13.475], [9.404, 6.156, 11.059], [7.586, 8.523, 2.087], [12.227, 12.897, 6.587], [4.134, 11.351, 2.916], [0.491, 5.72, 4.813], [8.203, 5.091, 4.156], [9.324, 1.266, 8.216], [7.516, 11.435, 11.708], [7.551, 4.995, 8.457], [13.722, 1.921, 13.6], [6.892, 13.767, 1.58], [0.404, 11.216, 10.111], [5.032, 5.566, 1.417], [11.255, 7.178, 7.079], [1.458, 6.977, 9.009], [6.304, 3.733, 12.057], [5.86, 1.672, 5.672], [12.879, 8.233, 12.204], [6.413, 7.685, 12.017], [2.086, 5.061, 12.609], [2.372, 13.295, 6.567], [11.417, 7.621, 0.67], [5.708, 8.78, 5.819], [10.921, 13.594, 2.718]]}}, "run_times": ["a learned potential's quench at 0.5 K/ps in LAMMPS, 4 melts to a run, 4 runs (400 atoms): 5,879 to 6,152 s each on 4 vCPUs (AMD EPYC).", "a learned potential's quench of 6 small cells in LAMMPS (78 atoms): 169 s on 4 vCPUs (AMD EPYC).", "r²SCAN-D3 relaxation, 6 runs (78 to 83 atoms): 156 to 1,014 s each on 16 vCPUs (Intel Xeon).", "r²SCAN-D3 single point, 6 runs (78 to 83 atoms): 14 to 27 s each on 16 vCPUs (Intel Xeon).", "HSE06 single point, 6 runs (78 to 83 atoms): 45 to 103 s each on 16 vCPUs (Intel Xeon)."]}